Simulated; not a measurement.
{"series": "Cr in place of Rh at the dislocations of Rh", "what_changes": "the dislocation", "about": "These values are gathered from the members' own records, and the series may have further members that aren't given here. A pair of members is compared in the methods that have both. The methods disagree on it if two put it in opposite orders, each by more than any stated margin, and it's otherwise too close to tell if one is within that margin. Signs are counted likewise. A percentage is null where the mean size is within the margin. Agreement between methods doesn't show that they're right.", "quantities": [{"quantity": "the binding energy at the best place found, in eV (positive for attraction)", "methods_and_checks": ["Plane-wave PAW DFT, on periodic arrays of dislocations 1 to 4 nm apart. PBEsol relaxed the structures, or RPBE those of Fe, Co and Ni, and the other methods are single points. This kind of calculation narrowly missed its check against measurements. r²SCAN gave 9 of 13 bindings within a factor of 1.5 (median error 18%), while H in Al, N in Fe, O in Ta and Ag in Al were 36 to 70% too weak. Differences between like cases had 13 of 16 signs right, but a median error of 53%, where 50% was allowed. That covers only the hosts Al, Fe, Ni, Cu, Ag, Ta and W."], "members": [{"member": "1/2⟨110⟩ edge dislocation", "r²SCAN": 0.11, "RPBE": 0.12}, {"member": "1/2⟨110⟩ 60° dislocation", "PBEsol": 0.2, "r²SCAN": 0.11, "RPBE": 0.13}]}]}